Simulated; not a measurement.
{"what": "One Ar atom of 50 eV hits bare monoclinic HfO₂(-111), at 75° from the normal, as an ion from a plasma would", "aimed_at": "point 2 of an evenly scattered sequence, travelling at 36° from the x axis", "series": "Other records change one of the energy, the projectile, the angle, the aim and the surface.", "method": "Born–Oppenheimer dynamics on r²SCAN forces from plane-wave PAW DFT in VASP, at a cutoff of 400 eV, with the PAW files O_GW_new, Hf_sv_GW and Ar_GW, the Γ point, Gaussian smearing of 0.08 eV and no dipole correction. Our script moved the atoms by velocity Verlet, with a varying time step. The slab was relaxed in r²SCAN, to forces of 0.03 eV/Å, and starts at rest, with no thermal or zero-point motion. The Ar arrives as a neutral atom with 50 eV far from the surface, and stands for an ion that has been neutralised on its way in. The atoms at the slab's back are on weak springs, with friction and a mass of at least 16 daltons, so that they take up the shock as a deep solid would. Atoms over 4.6 Å to the side of the first contact have a weaker friction, which takes up what would have spread sideways, unless the projectile has touched them or they're off their sites. Spin-polarised states are tried as atoms come loose. They're also tried every 70 steps while a bond is broken. If a trial's state is lower, and the atom or group that gains the moment is loose, that gets the difference back as motion, having been pulled back by too high a state. Otherwise the difference is lost. Whatever comes clear of the slab is taken out of the cell, and its energy is corrected for the rest of its way by calculating it and the slab apart. The run ends 60 fs after the last atom had 1 eV or was on its way out, or at a limit of time or steps. It goes on for up to 510 fs after the hardest collision while a halogen, or a projectile heavier than He, is driven in and most of the energy is potential, since it may then rebound. If a bond has changed, an atom other than H is over 2 Å from its place, or the slab has gained or lost an atom, it's then relaxed with its back held, which is a sudden quench.", "surface": "The slab was cut from the bulk crystal, with 3 trilayers, of which the lowest is held. Its back is bare and relaxed. For this impact it was thickened by 3.2 Å of its crystal. The cell is Hf₄₈O₉₆, over 131 Å², and 12.0 Å thick. Here only 27 atoms count as its back, and the rest are free.", "known_errors": "This is one trajectory, and no yield or mean. The first collision changes smoothly with the aim and the energy, but what leaves and what damage stays can change wholly with a shift of a few tenths of an Å, as a real surface's vibrations would bring. The surface is undamaged, where one under a plasma is soon disordered. The electrons stay in their ground state, so an ion's neutralisation energy and any heating of the electrons are left out. Along the part of its path that lies no more than 1 Å outside the slab, Lindhard and Scharff's formula puts the projectile's loss to them at 2.2 eV (4% of its energy), which is only a rough guide for so slow an atom, and ignores the slab's gap, which should lessen it. The usual cells' sizes and frictions were tested with the learned potential NEP89 and a ZBL repulsion, on 780 impacts of Ar at 25 to 75 eV on 13 surfaces, against cells of about 800 to 1,500 atoms, which for the amorphous ones were wider but no deeper. The projectile's fate was the same in 97%, and the energy that it kept differed by a mean 0.4% of the impact's. Where either cell lost an atom off its top, both lost as many in about 70%. The counts of broken bonds differed by 28% of their mean. This sort of impact hasn't been checked against measurements.", "doubts": ["Some of these results are doubtful; see the notes after them."], "depths": "Depths count down from the host's top, which is the highest atom of its own elements in the slab at rest, outside any loose molecule, and are negative above that. Bonds are judged by distance.", "first_atoms_near_the_line_of_flight_in_r²SCAN": [{"atom": "Hf", "depth_Å": 0.9, "off_the_line_by_Å": 1.67, "bonded_to": "6 O", "its_shortest_bond_Å": 1.97, "Bader_charge_e": 2.62}, {"atom": "O", "depth_Å": 0.44, "off_the_line_by_Å": 1.94, "bonded_to": "3 Hf", "its_shortest_bond_Å": 2.08, "Bader_charge_e": -1.32}, {"atom": "O", "depth_Å": 0.96, "off_the_line_by_Å": 1.1, "bonded_to": "3 Hf", "its_shortest_bond_Å": 2.05, "Bader_charge_e": -1.31}, {"atom": "Hf", "depth_Å": 1.48, "off_the_line_by_Å": 1.3, "bonded_to": "6 O", "its_shortest_bond_Å": 2.05, "Bader_charge_e": 2.61}], "outcome_in_r²SCAN": "The Ar is reflected, and keeps 47.40 eV (94.8% of its energy). Nothing else leaves within 197 fs. No bond is left broken or new.", "the_trajectory_in_r²SCAN": {"fs": 197, "steps": 184, "the_projectile's_greatest_depth_Å": -0.91, "its_closest_approaches_Å": {"Hf": 1.95, "O": 2.09}, "what_came_clear": [{"what": "Ar", "through": "the top", "clear_after_fs": 137, "kinetic_energy_far_away_eV": 47.4, "degrees_from_the_normal": 76, "turned_by_degrees": 29, "cost_of_the_rest_of_its_way_when_taken_out_eV": 0.02}], "greatest_kinetic_energy_of_one_of_the_slab's_atoms_eV": {"O": {"in_the_trajectory": 0.7, "from_a_head-on_collision_of_two_free_atoms": 40.84}, "Hf": {"in_the_trajectory": 0.63, "from_a_head-on_collision_of_two_free_atoms": 29.89}}, "where_the_energy_is_at_the_end_eV": {"the_motion_of_all_that_left": 47.4, "the_motion_of_all_that_stayed": 1.42, "potential_energy": 1.37, "taken_up_by_friction": 0.32, "lost_by_the_total's_error": -0.5}, "some_steps": {"columns": ["fs", "the projectile's depth, Å", "its kinetic energy, eV", "its nearest atom, Å", "the slab's kinetic energy, eV", "the potential energy, eV"], "rows": [[0.8, -3.15, 50.02, "O 3.78", 0.0, -0.02], [5.0, -2.98, 50.05, "O 3.71", 0.0, -0.04], [9.2, -2.81, 50.06, "O 3.43", 0.0, -0.04], [13.4, -2.64, 50.04, "O 3.10", 0.0, -0.02], [17.6, -2.47, 50.01, "O 2.88", 0.0, 0.03], [21.7, -2.3, 49.97, "O 2.81", 0.0, 0.07], [25.9, -2.14, 49.99, "O 2.89", 0.01, 0.06], [30.1, -1.97, 50.05, "O 3.07", 0.0, 0.02], [55.3, -1.05, 48.0, "Hf 2.23", 0.23, 1.9], [61.4, -0.92, 43.81, "Hf 1.95", 0.53, 5.82], [77.2, -1.16, 46.49, "O 2.30", 1.53, 2.17], [107.4, -2.18, 47.19, "O 2.73", 1.3, 1.77], [133.2, -3.11, 47.42, "O 4.31", 1.28, 1.63], [176.1, null, null, null, 1.23, 1.63]]}}, "the_hardest_collision": {"about": "The step with the greatest force on the projectile, before anything had left. Its potential energy counts from the slab at rest and the projectile far away, and is a single point in each method on r²SCAN's structures.", "fs": 61.4, "depth_Å": -0.92, "nearest_atom": "Hf", "distance_Å": 1.95, "r²SCAN_force_eV_per_Å": 20.0, "the_projectile's_kinetic_energy_eV": 43.81, "potential_energy_eV": {"r²SCAN": 5.82, "r²SCAN+rVV10": 5.65, "PBEsol": 5.46, "RPBE": 6.53, "HSE06": 5.9}, "the_methods'_spread": "1.07 eV, which is 2% of the impact's energy"}, "starting_structure": {"about": "36 atoms at and beneath the first contact, relaxed in r²SCAN. All places are in Cartesian Å, with x and y from the aim, and z from the host's top. The line of flight crosses x = y = 0 at z = 2.00.", "cell": [[11.87, 0.0, 0.0], [-4.945, 11.033, 0.0], [0.0, 0.0, 26.0]], "r²SCAN_gap_on_these_k-points_eV": 4.42, "atoms": ["O -0.51 -2.20 0.00", "O 0.15 5.15 0.00", "O 5.75 1.48 0.00", "O -3.18 0.56 -0.44", "O 2.43 -3.12 -0.44", "O 3.09 4.24 -0.44", "O 3.02 0.48 -0.56", "O -2.59 4.16 -0.56", "Hf -2.03 -1.33 -0.90", "Hf 4.23 2.35 -0.90", "O -0.75 0.35 -0.96", "O 0.04 2.67 -1.17", "O 5.64 -1.01 -1.17", "Hf -1.98 2.09 -1.18", "Hf 3.62 -1.58 -1.18", "Hf 0.58 -3.01 -1.43", "Hf 1.24 4.34 -1.43", "Hf 1.16 0.88 -1.48", "O 1.58 -1.12 -1.97", "O 2.39 2.46 -2.18", "O -3.88 -1.22 -2.18", "O -1.11 -2.08 -2.50", "O 5.16 1.59 -2.50", "O -0.45 5.27 -2.50", "O -1.93 1.74 -3.14", "O 3.68 -1.94 -3.14", "O 0.78 0.81 -3.54", "O 0.91 -2.97 -3.76", "O 1.57 4.38 -3.76", "Hf 1.93 -1.05 -4.08", "O 3.20 0.56 -4.22", "Hf 2.08 2.40 -4.30", "O -2.25 -0.71 -4.62", "Hf -0.98 0.87 -4.77", "O 0.01 2.82 -5.07", "O 0.17 -0.96 -5.28"]}, "notes_on_the_results": {"doubts": ["The total energy's final error, of 0.50 eV (1% of the impact's energy), is over a tenth of the little that the projectile lost."]}, "run_times": ["r²SCAN relaxation in VASP (144 atoms): 2,528 s on 32 vCPUs (Intel Xeon).", "single points of a free atom or molecule in VASP, in several spin states (r²SCAN) (1 atoms): 32 s on 16 vCPUs (AMD EPYC).", "a leg of a r²SCAN trajectory in VASP, 3 runs (145 atoms): 1,161 to 7,287 s each on 32 vCPUs (AMD EPYC, Intel Xeon).", "single points in VASP (r²SCAN, r²SCAN+rVV10, PBEsol, RPBE), 2 runs (144 to 145 atoms): 586 to 798 s each on 32 vCPUs (AMD EPYC, Intel Xeon).", "single points of a free atom or molecule in VASP, in several spin states (r²SCAN, r²SCAN+rVV10, PBEsol, RPBE) (1 atoms): 54 s on 16 vCPUs (AMD EPYC).", "r²SCAN single point in VASP, with Bader's charges by critic2 (144 atoms): 340 s on 32 vCPUs (Intel Xeon).", "single points in VASP (r²SCAN, HSE06), 2 runs (144 to 145 atoms): 2,523 to 2,764 s each on 32 vCPUs (AMD EPYC).", "single points of a free atom or molecule in VASP, in several spin states (r²SCAN, HSE06) (1 atoms): 52 s on 16 vCPUs (AMD EPYC)."]}